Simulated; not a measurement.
{"formula": "Y3Zr3Rh9Si2", "space_group": "P-62m", "property": "Bader charges", "method": {"name": "r²SCAN, with Bader's analysis of the density", "program": "our DFT code", "known_error": "In our tests on over 100 crystals, our DFT code's and VASP's mean charges of an element differed by 0.01 e in the median, and by about 0.3 e at most, in perchlorates, where our DFT code's match a calculation with all the electrons."}, "notes": ["Sites are numbered by element in the order of the structure's list, and are given only where an element's atoms differ by 0.05 e or more.", "A Bader charge is not an oxidation state: in a salt it's usually smaller, and in an alloy it also counts how the atoms share the space.", "Our own script averages the atoms' charges, and gives any maximum of the density on a bond between two like atoms of a non-metal or metalloid to those atoms.", "Electrons between the atoms, as in an electride, count as an atom's unless the density has a maximum there."], "values": {"mean_charges_e": {"Y": 1.74, "Zr": 1.62, "Rh": -1.25, "Si": 0.56}, "charges_of_unlike_sites_e": {"Rh1": -1.29, "Rh2": -1.23}, "mean_basin_volumes_Å3": {"Y": 14.2, "Zr": 13.3, "Rh": 20.9, "Si": 11.4}}, "structure": {"cell": {"a": 9.844, "c": 3.499}, "sites": [["Y", "3f", 0.4111, 0, 0], ["Zr", "3f", 0.7708, 0, 0], ["Rh", "3g", 0.1638, 0, 0.5], ["Rh", "6k", 0.1867, 0.705, 0.5], ["Si", "2c", "1/3", "2/3", 0]], "relaxed_in": "r²SCAN", "starting_structure": "a guess, made by putting other elements into another crystal's structure, and relaxing or resizing it with learned potentials"}, "ground_state": {"method": "r²SCAN", "program": "our DFT code", "energy_above_hull_meV_per_atom": 0, "magnetic_order": "none"}, "run_times": {"this_property": ["Our DFT code, r²SCAN single point with Bader charges (17 atoms, 350 k-points): 82 s on 4 vCPUs (AMD EPYC)."]}}